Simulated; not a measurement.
{"title": "Ordered monolayers of R–SO₃H (R = octadecyl) on bare tetragonal SrTiO₃(001), TiO₂-ended", "method": "Plane-wave PAW DFT in VASP 6.6.1, at 0 K with no vibrations. rev-vdW-DF2 relaxed the structures, and r²SCAN+rVV10, optB88-vdW and BEEF-vdW are single points on those. The three vdW-DFs use VASP's recommended PAW datasets at 500 eV, and r²SCAN+rVV10 harder ones at 600 eV. The single points have real-space projectors, a dipole correction and on a metal a finer mesh of k-points than the relaxations. Smearing is Gaussian, of 0.15 eV on a metal and otherwise 0.03, and energies are extrapolated to none. At each density, rigid molecules with extended chains were packed from random starts, the learned potential PET-MAD-S with D3 relaxed and varied the best of those, and DFT relaxed the lowest few. The free molecule is the lowest of up to four conformers, with its chain extended. A second search on the potential began from the lowest arrangements of the heads and their protons that it had found with ethyl tails.", "known_errors": "This kind of calculation missed our marks against measured monolayers, each of which was compared at its measured density, or else at the one with the lowest energy per molecule. For 33 layers the change of work function was off by 0.5 to 0.6 eV (69 to 87%, by the functional), mostly too negative, which is about as poor as guessing one value. Only 8 of those were measured from a clean face, and there rev-vdW-DF2 was off by 0.4 eV (56%). The tilts of 22 were off by 23° (109%), mostly too large. The thicknesses of 13 were off by 18%, and the densities of 18 by 19%, both mostly too small. The energies are unchecked. A second, harder search of 55 random layers found a packing over 0.1 eV lower for 3 of them, by up to 0.3 eV (16%). It moved their changes of work function, which depend strongly on the packing, by about 0.14 eV (12%) on average, and by up to 1.6 eV. Finer k-points moved 16 layers' energies by at most 0.02 eV (0.3% on average). The layer is a perfect crystal with at most three molecules in its cell, on a flat face. So small a cell can space the heads unevenly, which overstates a layer's crowding. A real layer has disordered chains, domains and pinholes, and may rebuild the face, as thiolates do on Cu, Ag and Au by binding adatoms. The search started from the stated form of the head, with acidic protons free to move, so another form may be lower. No barrier to forming the layer, or to its falling apart, was calculated. The energies leave out the entropy that a gas loses on binding, and any solvent, so they don't by themselves say which density forms. ", "face": {"name": "bare tetragonal SrTiO₃(001), TiO₂-ended", "made": "The slab was cut from the bulk crystal, with 5 planes, of which the lowest 2 are held. Its back is bare and relaxed. It keeps the lattice constants of r²SCAN+rVV10, and was relaxed again in each layer's own cell.", "caveat": "This slab is the plain cut of the crystal's low-temperature form, and leaves out any reconstruction of the real face."}, "molecule": {"formula": "C₁₈H₃₈O₃S", "smiles": "OS(=O)(=O)CCCCCCCCCCCCCCCCCC", "R": "octadecyl"}, "equation": "R–SO₃H → RSO₃* + H*", "notation": "* marks what is on the face, and a negative energy is downhill from the clean face and the gas. The H* is on one of the face's anions. A tilt is from the face's normal, and the thickness runs from the clean face's highest atom to each molecule's highest, both other than H, and is averaged over the cell's molecules. The change of work function is that of the vacuum level over the face, against that under the slab. It leaves out band bending.", "layers": [{"molecules_per_nm²": 4.95, "area_per_molecule_Å²": 20.2, "molecules_in_the_cell": 3, "k_points": "3×2", "energy_of_the_equation_per_molecule_eV": {"rev-vdW-DF2": -3.52, "r²SCAN+rVV10": -3.82, "optB88-vdW": -4.31, "BEEF-vdW": -2.72}, "energy_per_area_in_rev-vdW-DF2_eV_per_nm²": -17.4, "change_of_work_function_eV": {"rev-vdW-DF2": -0.42, "r²SCAN+rVV10": -0.28, "optB88-vdW": -0.41, "BEEF-vdW": -0.31}, "tilt_of_each_tail_degrees": [32, 32, 31], "thickness_Å": 22.8, "gauche_bonds_within_the_cell's_tails": 0, "each_molecule's_bonds_to_the_face_Å": ["O–Ti 2.07, O–Ti 2.07", "O–Ti 1.99", "O–Ti 1.91"], "packings_relaxed_with_the_potential": 480, "DFT's_other_packings_above_it_eV_per_molecule": [0.03, 0.06]}, {"molecules_per_nm²": 3.3, "area_per_molecule_Å²": 30.3, "molecules_in_the_cell": 1, "k_points": "3×3", "energy_of_the_equation_per_molecule_eV": {"rev-vdW-DF2": -4.17, "r²SCAN+rVV10": -4.49, "optB88-vdW": -4.94, "BEEF-vdW": -3.56}, "energy_per_area_in_rev-vdW-DF2_eV_per_nm²": -13.8, "change_of_work_function_eV": {"rev-vdW-DF2": -1.17, "r²SCAN+rVV10": -1.11, "optB88-vdW": -1.16, "BEEF-vdW": -1.07}, "tilt_of_each_tail_degrees": [55], "thickness_Å": 16.1, "gauche_bonds_within_the_cell's_tails": 0, "each_molecule's_bonds_to_the_face_Å": ["O–Ti 2.08, O–Ti 2.11"], "packings_relaxed_with_the_potential": 240, "DFT's_other_packings_above_it_eV_per_molecule": [0.0, 0.12]}, {"molecules_per_nm²": 2.2, "area_per_molecule_Å²": 45.4, "molecules_in_the_cell": 2, "k_points": "2×2", "energy_of_the_equation_per_molecule_eV": {"rev-vdW-DF2": -3.96, "r²SCAN+rVV10": -4.26, "optB88-vdW": -4.67, "BEEF-vdW": -3.49}, "energy_per_area_in_rev-vdW-DF2_eV_per_nm²": -8.7, "change_of_work_function_eV": {"rev-vdW-DF2": -0.13, "r²SCAN+rVV10": -0.06, "optB88-vdW": -0.12, "BEEF-vdW": -0.06}, "tilt_of_each_tail_degrees": [65, 66], "thickness_Å": 12.3, "gauche_bonds_within_the_cell's_tails": 0, "each_molecule's_bonds_to_the_face_Å": ["O–Ti 2.04, O–Ti 2.06", "O–Ti 2.07, O–Ti 2.10"], "packings_relaxed_with_the_potential": 474, "DFT's_other_packings_above_it_eV_per_molecule": [0.06, 0.15]}], "between_the_densities": {"molecules_per_nm²_with_the_lowest_energy_per_molecule": {"rev-vdW-DF2": 3.3, "r²SCAN+rVV10": 3.3, "optB88-vdW": 3.3, "BEEF-vdW": 3.3}, "one_density_is_within_0.05_eV_of_the_lowest_in_every_method": true, "energy_of_each_added_molecule_eV": {"from 2.20 to 3.30 per nm²": {"rev-vdW-DF2": -4.6, "r²SCAN+rVV10": -5.0, "optB88-vdW": -5.5, "BEEF-vdW": -3.7}, "from 3.30 to 4.95 per nm²": {"rev-vdW-DF2": -2.2, "r²SCAN+rVV10": -2.5, "optB88-vdW": -3.0, "BEEF-vdW": -1.0}}, "note": "An added molecule's energy is a small difference between two layers, which magnifies their errors several times."}, "structure_of_one_layer": {"molecules_per_nm²": 4.95, "cell_Å": [[5.502, 0.0, 0.0], [0.0, 11.005, 0.0], [0.0, 0.0, 54.0]], "atoms_Å": ["Ti 2.75 2.67 1.09 held", "Ti 5.50 10.92 1.09 held", "O 1.37 1.44 1.02 held", "O 4.13 4.18 1.00 held", "O 4.11 1.43 1.01 held", "O 1.38 4.19 1.01 held", "Sr 5.50 2.71 2.84 held", "Sr 2.74 10.96 2.84 held", "O 2.76 2.79 2.94 held", "O 5.49 0.02 2.94 held", "Ti 5.50 10.95 4.93", "Ti 2.77 2.72 4.96", "O 4.18 4.07 4.84", "O 1.31 1.44 4.98", "O 1.43 4.20 4.89", "O 4.07 1.32 4.94", "Sr 2.76 11.03 6.84", "Sr 5.52 2.75 6.84", "O -0.06 -0.14 6.93", "O 2.79 2.86 6.88", "Ti 2.71 2.67 8.96", "Ti 5.47 11.17 8.87", "O 1.43 1.27 8.67", "O 3.94 4.36 9.05", "O 4.18 1.55 8.67", "O 1.25 4.03 8.75", "Ti 2.75 8.17 1.09 held", "Ti 5.50 5.42 1.09 held", "O 1.37 6.94 1.02 held", "O 4.13 9.68 1.00 held", "O 4.11 6.93 1.01 held", "O 1.38 9.69 1.01 held", "Sr 5.50 8.21 2.84 held", "Sr 2.74 5.46 2.84 held", "O 2.76 8.29 2.94 held", "O 5.49 5.52 2.94 held", "Ti 5.51 5.45 4.93", "Ti 2.76 8.23 4.92", "O 4.18 9.58 4.84", "O 1.32 6.95 4.99", "O 1.43 9.71 4.87", "O 4.06 6.85 4.94", "Sr 2.81 5.41 6.82", "Sr 5.52 8.25 6.83", "O -0.12 5.35 6.87", "O 2.78 8.48 6.88", "Ti 2.80 8.10 8.76", "Ti 5.67 5.49 8.79", "O 1.47 6.77 8.39", "O 3.65 9.91 9.00", "O 4.22 7.04 8.69", "O 0.91 9.40 8.98", "O 0.52 6.04 10.76", "S 1.83 6.51 11.31", "O 2.92 5.56 11.15", "O 2.23 7.84 10.73", "C 1.55 6.76 13.05", "C 2.79 7.30 13.76", "C 2.67 7.17 15.28", "C 3.88 7.76 16.00", "C 3.84 7.64 17.53", "C 5.05 8.29 18.20", "C 5.03 8.23 19.73", "C 6.23 8.92 20.37", "C 6.22 8.90 21.90", "C 7.42 9.60 22.53", "C 7.40 9.58 24.06", "C 8.60 10.29 24.70", "C 8.58 10.26 26.22", "C 9.77 10.96 26.87", "C 9.73 10.92 28.40", "C 10.93 11.59 29.07", "C 10.87 11.54 30.60", "C 12.09 12.19 31.27", "H 1.26 5.76 13.39", "H 0.70 7.45 13.10", "H 2.95 8.35 13.47", "H 3.69 6.75 13.42", "H 2.55 6.11 15.56", "H 1.75 7.68 15.63", "H 4.80 7.28 15.62", "H 3.97 8.83 15.73", "H 2.91 8.11 17.91", "H 3.78 6.57 17.82", "H 5.98 7.81 17.83", "H 5.11 9.35 17.88", "H 4.99 7.18 20.06", "H 4.10 8.70 20.10", "H 6.28 9.97 20.02", "H 7.17 8.45 20.01", "H 6.18 7.85 22.25", "H 5.29 9.37 22.26", "H 8.35 9.13 22.17", "H 7.46 10.65 22.18", "H 7.36 8.53 24.41", "H 6.47 10.05 24.42", "H 9.54 9.81 24.34", "H 8.64 11.34 24.35", "H 8.53 9.21 26.57", "H 7.64 10.74 26.58", "H 10.71 10.48 26.52", "H 9.81 12.01 26.53", "H 9.67 9.86 28.74", "H 8.80 11.39 28.75", "H 10.99 12.65 28.75", "H 11.86 11.11 28.72", "H 9.95 12.04 30.95", "H 10.79 10.48 30.92", "H 12.18 13.24 30.97", "H 13.02 11.67 30.98", "H 12.02 12.15 32.37", "O 5.40 11.18 10.86", "S 4.64 10.26 11.82", "O 3.21 10.36 11.56", "O 5.21 8.91 11.75", "C 4.91 10.95 13.45", "C 6.04 10.36 14.28", "C 6.19 11.22 15.53", "C 7.36 10.87 16.44", "C 7.46 11.82 17.64", "C 8.61 11.52 18.60", "C 8.66 12.48 19.78", "C 9.80 12.19 20.76", "C 9.83 13.15 21.95", "C 10.97 12.86 22.93", "C 11.00 13.82 24.12", "C 12.13 13.53 25.11", "C 12.16 14.49 26.30", "C 13.29 14.20 27.28", "C 13.32 15.16 28.47", "C 14.44 14.86 29.47", "C 14.48 15.83 30.65", "C 15.58 15.51 31.66", "H 3.92 10.85 13.94", "H 5.09 12.02 13.26", "H 6.97 10.37 13.69", "H 5.81 9.31 14.55", "H 5.25 11.17 16.12", "H 6.30 12.28 15.21", "H 7.27 9.83 16.80", "H 8.31 10.92 15.86", "H 7.55 12.86 17.27", "H 6.50 11.79 18.20", "H 8.51 10.48 18.97", "H 9.57 11.56 18.05", "H 7.69 12.45 20.33", "H 8.76 13.52 19.41", "H 10.76 12.23 20.23", "H 9.70 11.15 21.13", "H 8.86 13.11 22.49", "H 9.93 14.19 21.58", "H 10.87 11.82 23.31", "H 11.93 12.91 22.40", "H 10.03 13.78 24.66", "H 11.09 14.86 23.75", "H 12.04 12.49 25.48", "H 13.10 13.58 24.57", "H 11.19 14.44 26.83", "H 12.26 15.53 25.93", "H 13.19 13.16 27.65", "H 14.26 14.24 26.75", "H 12.35 15.12 29.00", "H 13.43 16.19 28.10", "H 15.42 14.89 28.94", "H 14.34 13.82 29.84", "H 14.61 16.86 30.27", "H 13.49 15.82 31.16", "H 16.57 15.52 31.18", "H 15.43 14.50 32.10", "H 15.60 16.24 32.49", "O 7.50 1.44 12.94", "S 7.74 2.74 12.34", "O 8.15 2.59 10.87", "O 6.64 3.69 12.46", "C 9.20 3.41 13.11", "C 9.11 3.31 14.63", "C 10.32 3.95 15.30", "C 10.30 3.81 16.82", "C 11.49 4.50 17.50", "C 11.49 4.37 19.02", "C 12.66 5.10 19.68", "C 12.66 5.00 21.20", "C 13.82 5.75 21.85", "C 13.83 5.66 23.37", "C 14.99 6.42 24.02", "C 15.00 6.34 25.54", "C 16.16 7.10 26.18", "C 16.17 7.01 27.71", "C 17.33 7.77 28.35", "C 17.36 7.68 29.87", "C 18.53 8.44 30.49", "C 18.57 8.36 32.02", "H 9.31 4.44 12.75", "H 10.05 2.84 12.70", "H 9.03 2.25 14.93", "H 8.18 3.81 14.98", "H 10.37 5.03 15.03", "H 11.25 3.50 14.90", "H 9.36 4.24 17.22", "H 10.29 2.74 17.09", "H 12.43 4.07 17.10", "H 11.50 5.57 17.21", "H 10.53 4.78 19.42", "H 11.51 3.30 19.30", "H 12.64 6.17 19.38", "H 13.61 4.70 19.28", "H 12.70 3.94 21.50", "H 11.71 5.39 21.60", "H 13.79 6.82 21.54", "H 14.78 5.36 21.45", "H 12.87 6.05 23.77", "H 13.88 4.60 23.68", "H 14.95 7.49 23.71", "H 15.95 6.03 23.62", "H 14.04 6.73 25.93", "H 15.04 5.27 25.85", "H 16.12 8.16 25.88", "H 17.12 6.71 25.79", "H 15.21 7.40 28.11", "H 16.22 5.94 28.01", "H 17.29 8.83 28.04", "H 18.29 7.38 27.95", "H 17.40 6.62 30.18", "H 16.41 8.08 30.28", "H 19.48 8.04 30.08", "H 18.49 9.49 30.17", "H 18.65 7.31 32.36", "H 17.65 8.78 32.46", "H 19.42 8.92 32.43", "H 3.49 4.86 9.81", "H 3.24 10.25 9.85", "H 0.63 9.00 9.85"]}, "run_times": ["rev-vdW-DF2 relaxation of a molecule in VASP, with the learned potential PET-MAD-S choosing the steps, 3 runs (60 atoms): 833 to 1,070 s each on 32 vCPUs (AMD EPYC).", "single points of a molecule in VASP, in rev-vdW-DF2, optB88-vdW, BEEF-vdW (60 atoms): 626 s on 32 vCPUs (AMD EPYC).", "single points of a molecule in VASP, in r²SCAN+rVV10 (60 atoms): 760 s on 32 vCPUs (AMD EPYC).", "search over packings with the learned potential PET-MAD-S and D3, 12 runs (88 to 232 atoms): 925 to 4,107 s each on 32 vCPUs (AMD EPYC, Intel Xeon).", "rev-vdW-DF2 relaxation in VASP, with the learned potential PET-MAD-S choosing the steps, 13 runs (52 to 232 atoms): 477 to 5,534 s each on 32 vCPUs (AMD EPYC, Intel Xeon).", "single points in VASP, in rev-vdW-DF2, optB88-vdW, BEEF-vdW, 5 runs (52 to 232 atoms): 403 to 2,919 s each on 32 vCPUs (AMD EPYC, Intel Xeon).", "single points in VASP, in r²SCAN+rVV10, 6 runs (26 to 232 atoms): 527 to 5,184 s each on 32 vCPUs (AMD EPYC, Intel Xeon).", "single points in VASP, in rev-vdW-DF2, with spin, 3 runs (86 to 232 atoms): 360 to 2,908 s each on 32 vCPUs (AMD EPYC).", "search over packings with the learned potential PET-MAD-S and D3, 6 runs (38 to 86 atoms): 236 to 818 s each on 16 vCPUs (AMD EPYC).", "rev-vdW-DF2 relaxation in VASP, with the learned potential PET-MAD-S choosing the steps, 2 runs (26 atoms): 502 to 587 s each on 16 vCPUs (AMD EPYC, Intel Xeon).", "single points in VASP, in rev-vdW-DF2, optB88-vdW, BEEF-vdW (26 atoms): 754 s on 16 vCPUs (AMD EPYC)."]}